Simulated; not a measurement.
{"material": "P-1 Nb₂Se₉(001) on Pnma Cs₂S(001)", "family": "junctions of semiconductors and insulators", "design": {"substrate": "Cs2S", "film": "Nb2Se9", "fit": 1}, "method": "One abrupt interface between two stoichiometric slabs in vacuum, at 0 K, with the film strained to the substrate. Indices are on the axes of each space group's standard setting. Each crystal was relaxed beforehand in r²SCAN+rVV10 in VASP. The learned potential PET-MAD ranked its faces and endings, and with D3 chose the arrangement, and but for magnetic metals and some other magnets set the film's thinning and inner displacements and each slab's far face, which DFT holds as they are. r²SCAN+rVV10 in our DFT code (PAW, 480 eV, dipole correction) relaxed up to 6 Å on each side of the interface, and the same atoms of each slab alone, for up to three pairs of endings. The values are those of the pair with the highest work of separation less the cost of its two cuts, which is the potential's less what the bare slabs gain in DFT. Band edges are those of the unstrained bulk crystals in HSE06, plus any spin–orbit shift from r²SCAN in VASP, lined up by the atoms' potentials in each slab's middle, and followed to the interface along any field there.", "check_against_measurements": {"summary": "The valence offsets were compared with published measurements on 103 pairs, whatever face was measured, and the conduction offsets on 40, many of them derived from measured gaps. They were 0.91 and 0.93 eV off (root mean square). Half of the valence offsets were within 0.38 eV, but 19 missed by over 1 eV, and the worst by 3.9 eV. Sorted afterwards, those with a face that is said to be made neutral by a partly filled plane, or with a warning of a field, did no better than predicting no change, and those with a gap of over 6 eV were about 1.2 eV off. The work and the dipole are unchecked. About a fifth of the library was added after this comparison: most of its magnets, ordered alloys and semimetals, every crystal of over 24 atoms, and those with Pr, Nd or a noble gas.", "properties": {"valence offset": {"bar": "missed, with a mean error in a change of 0.92 eV, against a bar of 0.35 and 1.76 for predicting no change", "least_change_taken_as_resolved": "0.95 eV"}, "conduction offset": {"bar": "missed, with a mean error in a change of 0.70 eV, against a bar of 0.35 and 1.42 for predicting no change", "least_change_taken_as_resolved": "0.95 eV"}}}, "warnings": ["Nothing tests how far the two crystals would react in time, or whether this interface could be grown. Other faces, endings or oxygen contents can give very different values."], "caution": "Some of these results are doubtful; see the notes after them.", "substrate": {"formula": "Cs2S", "space_group": "Pnma", "lattice_lengths_A": [8.469, 5.354, 10.415], "face": "(001)", "cells_in_the_ending": 1, "outer_planes_before_relaxing": "Cs, S at 0.7 Å, Cs at 1.1 Å, Cs at 2.6 Å", "on_the_relaxed_bare_face": "each element's outermost atom lies at a depth of 0.0 Å for Cs and 0.9 Å for S", "hse06_gap_eV": 3.22, "r2scan_rvv10_gap_without_spin_orbit_coupling_eV": 2.75, "spin_orbit_coupling_included": true, "bare_ionisation_energy_eV": 3.39, "bare_electron_affinity_eV": 0.17}, "film": {"formula": "Nb2Se9", "space_group": "P-1", "lattice_lengths_A": [8.204, 8.385, 8.469], "face": "(001)", "cells_in_the_ending": 1, "outer_planes_before_relaxing": "Se₂, NbSe₂ at 2.3 Å (the cut goes through a plane of Se₄, and leaves it partly filled, with Se₂)", "on_the_relaxed_bare_face": "each element's outermost atom lies at a depth of 0.0 Å for Se and 1.7 Å for Nb", "note": "The lattice lengths are the unstrained crystal's, and the bare levels the strained film's.", "hse06_gap_eV": 1.49, "r2scan_rvv10_gap_without_spin_orbit_coupling_eV": 0.92, "spin_orbit_coupling_included": true, "bare_ionisation_energy_eV": 5.69, "bare_electron_affinity_eV": 4.21}, "fit": "2 cells of Nb₂Se₉(001) on 3 of Cs₂S(001), with [010] along [100], in 136.0 Å² and 204 atoms; the film is strained by +2.0% and −3.0% in the plane and +0.0% along its normal", "values": {"valence_offset_eV": -0.55, "conduction_offset_eV": -2.28, "work_of_separation_J_per_m2": 0.51, "shortest_distance_across_A": 2.18, "interface_dipole_eV": 1.76, "alignment": "staggered (type II), with the lower conduction edge in Nb₂Se₉ and the higher valence edge in Cs₂S"}, "standard_errors": {"valence_offset_eV": 0.06, "conduction_offset_eV": 0.06, "interface_dipole_eV": 0.06}, "definitions": {"valence_offset_eV": "The film's valence edge less the substrate's.", "conduction_offset_eV": "The film's conduction edge less the substrate's.", "work_of_separation_J_per_m2": "The energy to part the interface into two relaxed slabs, with the film still strained.", "shortest_distance_across_A": "The shortest distance between an atom of the substrate and one of the film.", "interface_dipole_eV": "How far joining raises the film's levels against the substrate's, from where a common vacuum level puts them.", "standard_errors": "Rough allowances for tied endings, a field in a slab, charge in r²SCAN's bands or a semimetal's gap on the k-mesh. They aren't statistical, and leave out the method's own error."}, "search": ["the learned potential PET-MAD, with D3's dispersion, relaxed 32 placings, and has a work of separation of 0.62 J/m² for this one", "Cs₂S ends, before relaxing and in one cell of its face, in Cs, S at 0.7 Å, Cs at 1.1 Å, Cs at 2.6 Å", "Nb₂Se₉ ends, before relaxing and in one cell of its face, in Se₂, NbSe₂ at 2.3 Å (the cut goes through a plane of Se₄, and leaves it partly filled, with Se₂)"], "other_endings": [], "bonding": "shortest distance across 2.18 Å (Se–S, the film's atom first); contacts within 1.17 times their covalent radii and 0.7 Å of both atoms' shortest: Se–S 0.7 per nm² at 2.18 Å, Se–Cs 14.7 per nm² at 3.57–4.16 Å, Nb–Cs 0.7 per nm² at 4.26 Å", "structure": {"cell_A": [[0.0, 8.469, 0.0], [-16.062, 0.0, 0.0], [0.0, 0.0, 61.44]], "symbols": "Cs S Cs Cs S Cs Cs S Cs Cs S Cs Cs S Cs Cs S Cs Cs S Cs Cs S Cs Cs S Cs Cs S Cs Cs S Cs Cs S Cs Cs S Cs Cs S Cs Cs S Cs Cs S Cs Cs S Cs Cs S Cs Cs S Cs Cs S Cs Cs S Cs Cs S Cs Cs S Cs Cs S Cs Se Se Se Se Nb Se Se Se Nb Se Se Se Se Nb Se Se Se Se Se Nb Se Se Se Se Nb Se Se Se Se Se Nb Se Se Se Se Nb Se Se Se Se Se Nb Se Se Se Se Nb Se Se Se Se Se Nb Se Se Se Se Nb Se Se Se Nb Se Se Se Se Se Se Se Se Nb Se Se Se Nb Se Se Se Se Nb Se Se Se Se Se Nb Se Se Se Se Nb Se Se Se Se Se Nb Se Se Se Se Nb Se Se Se Se Se Nb Se Se Se Se Nb Se Se Se Se Se Nb Se Se Se Se Nb Se Se Se Nb Se Se Se Se", "substrate_atoms": 72, "positions_from_the_learned_potential_A": [[-9.37, 0.33, 6.91], [-6.69, 2.08, 7.83], [-6.69, 5.47, 7.77], [-9.37, 3.07, 9.62], [-9.37, 6.48, 9.8], [-6.69, 0.19, 10.64], [-6.69, 4.45, 12.17], [-9.37, 2.18, 12.83], [-9.37, 7.21, 13.23], [-6.69, 1.26, 14.75], [-6.69, 6.29, 15.15], [-9.37, 4.02, 15.81], [-9.37, 8.25, 17.38], [-6.69, 2.05, 18.04], [-6.69, 5.49, 18.44], [-9.37, 2.98, 19.96], [-9.37, 6.42, 20.36], [-6.69, 0.22, 21.02], [-6.57, 4.35, 22.51], [-9.37, 2.32, 23.21], [-9.41, 7.5, 23.6], [-6.59, 1.39, 25.43], [-6.61, 6.48, 24.92], [-9.29, 4.57, 25.93], [-4.01, 0.33, 6.91], [-1.34, 2.08, 7.83], [-1.34, 5.47, 7.77], [-4.01, 3.07, 9.62], [-4.02, 6.48, 9.8], [-1.33, 0.19, 10.64], [-1.34, 4.45, 12.17], [-4.02, 2.18, 12.83], [-4.02, 7.21, 13.23], [-1.34, 1.26, 14.75], [-1.34, 6.29, 15.15], [-4.02, 4.02, 15.81], [-4.02, 8.25, 17.38], [-1.34, 2.05, 18.04], [-1.34, 5.49, 18.44], [-4.02, 2.98, 19.96], [-4.02, 6.42, 20.36], [-1.34, 0.22, 21.02], [-1.32, 4.3, 22.81], [-3.79, 2.04, 23.12], [-3.81, 7.22, 23.64], [-1.28, 1.57, 25.54], [-1.68, 6.36, 26.14], [-5.0, 5.65, 27.65], [-14.72, 0.33, 6.91], [-12.05, 2.08, 7.83], [-12.04, 5.47, 7.77], [-14.72, 3.07, 9.62], [-14.73, 6.48, 9.8], [-12.04, 0.19, 10.64], [-12.05, 4.45, 12.17], [-14.72, 2.18, 12.83], [-14.72, 7.21, 13.23], [-12.05, 1.26, 14.75], [-12.05, 6.29, 15.15], [-14.72, 4.02, 15.81], [-14.72, 8.25, 17.38], [-12.05, 2.05, 18.04], [-12.05, 5.49, 18.44], [-14.72, 2.98, 19.96], [-14.72, 6.42, 20.36], [-12.05, 0.22, 21.02], [-12.14, 4.39, 22.58], [-14.85, 2.07, 23.19], [-14.97, 7.25, 23.78], [-12.0, 1.34, 25.6], [-12.17, 6.45, 25.12], [-13.72, 5.24, 27.64], [-5.5, 3.33, 54.53], [-7.54, 2.24, 54.41], [-2.2, 1.02, 52.44], [-5.07, 8.18, 52.6], [-5.93, 1.93, 52.48], [-3.47, 2.89, 51.76], [-8.08, 1.21, 51.21], [-2.88, 6.67, 50.24], [-3.79, 0.71, 50.26], [-6.01, 2.19, 49.92], [-1.68, 1.61, 48.99], [-4.87, 7.04, 49.11], [-8.21, 6.9, 48.3], [-2.66, 7.86, 47.91], [-3.72, 1.74, 47.78], [-7.06, 8.14, 46.67], [-2.78, 5.52, 46.5], [-6.16, 4.58, 46.47], [-8.16, 3.42, 46.34], [-8.28, 6.0, 45.71], [-1.44, 8.42, 45.56], [-3.82, 7.43, 45.57], [-3.45, 2.53, 44.18], [-5.84, 1.53, 44.17], [-7.02, 3.96, 44.04], [-7.14, 6.53, 43.4], [-1.12, 5.37, 43.29], [-4.49, 4.45, 43.25], [-8.24, 1.82, 43.08], [-3.56, 8.11, 41.94], [-4.61, 2.07, 41.85], [-7.07, 3.08, 41.44], [-2.43, 3.0, 40.71], [-5.52, 8.35, 40.7], [-8.9, 8.27, 39.97], [-3.34, 0.8, 39.56], [-4.38, 3.23, 39.47], [-7.73, 1.05, 38.33], [-3.46, 6.89, 38.17], [-6.84, 5.96, 38.14], [-8.84, 4.8, 38.01], [-8.96, 7.38, 37.38], [-2.11, 1.33, 37.23], [-4.5, 0.34, 37.24], [-4.12, 3.91, 35.84], [-6.51, 2.91, 35.84], [-7.69, 5.34, 35.7], [-7.82, 7.91, 35.07], [-1.79, 6.75, 34.96], [-5.17, 5.83, 34.92], [-8.91, 3.2, 34.75], [-4.47, 1.0, 33.54], [-5.32, 3.47, 33.49], [-7.78, 4.46, 33.11], [-3.15, 4.3, 32.21], [-6.4, 1.35, 32.33], [-1.76, 1.23, 32.02], [-4.2, 2.14, 31.14], [-5.17, 4.63, 31.14], [-7.78, 3.15, 29.0], [-3.93, 8.01, 30.29], [-1.76, 0.49, 29.6], [-2.69, 2.52, 28.66], [-5.62, 2.05, 28.9], [-7.4, 8.29, 28.67], [-1.29, 6.48, 28.31], [-13.53, 3.33, 54.53], [-15.57, 2.24, 54.41], [-10.23, 1.02, 52.44], [-13.1, 8.18, 52.6], [-13.96, 1.93, 52.48], [-11.51, 2.89, 51.76], [-0.05, 1.21, 51.21], [-10.91, 6.67, 50.24], [-11.82, 0.71, 50.26], [-14.05, 2.19, 49.92], [-9.71, 1.61, 48.99], [-12.9, 7.04, 49.11], [-0.18, 6.9, 48.3], [-10.69, 7.86, 47.91], [-11.75, 1.74, 47.78], [-15.09, 8.14, 46.67], [-10.81, 5.52, 46.5], [-14.19, 4.58, 46.47], [-0.13, 3.42, 46.34], [-0.25, 6.0, 45.71], [-9.47, 8.42, 45.56], [-11.86, 7.43, 45.57], [-11.48, 2.53, 44.18], [-13.87, 1.53, 44.17], [-15.05, 3.96, 44.04], [-15.17, 6.53, 43.4], [-9.15, 5.37, 43.29], [-12.52, 4.45, 43.25], [-0.21, 1.82, 43.08], [-11.59, 8.11, 41.94], [-12.64, 2.07, 41.85], [-15.11, 3.08, 41.44], [-10.47, 3.0, 40.71], [-13.55, 8.35, 40.7], [-0.87, 8.27, 39.97], [-11.37, 0.8, 39.56], [-12.41, 3.23, 39.47], [-15.76, 1.05, 38.33], [-11.49, 6.89, 38.17], [-14.87, 5.96, 38.14], [-0.81, 4.8, 38.01], [-0.93, 7.38, 37.38], [-10.14, 1.33, 37.23], [-12.53, 0.34, 37.24], [-12.15, 3.91, 35.84], [-14.54, 2.91, 35.84], [-15.72, 5.34, 35.7], [-15.85, 7.91, 35.07], [-9.82, 6.75, 34.96], [-13.2, 5.83, 34.92], [-0.88, 3.2, 34.75], [-12.17, 1.15, 33.57], [-13.3, 3.48, 33.51], [-15.78, 4.49, 33.15], [-11.1, 4.39, 32.33], [-14.26, 1.33, 32.27], [-9.64, 1.01, 31.63], [-12.09, 2.26, 31.13], [-13.1, 4.74, 31.22], [-0.11, 2.26, 30.69], [-12.11, 0.2, 29.41], [-9.5, 1.2, 29.25], [-10.76, 3.32, 28.91], [-13.66, 1.88, 28.92], [-15.61, 8.14, 28.62], [-9.56, 7.53, 27.91]], "relaxed_positions_A": [[-9.37, 0.33, 6.91], [-6.69, 2.08, 7.83], [-6.69, 5.47, 7.77], [-9.37, 3.07, 9.62], [-9.37, 6.48, 9.8], [-6.69, 0.19, 10.64], [-6.69, 4.45, 12.17], [-9.37, 2.18, 12.83], [-9.37, 7.21, 13.23], [-6.69, 1.26, 14.75], [-6.69, 6.29, 15.15], [-9.37, 4.02, 15.81], [-9.37, 8.25, 17.38], [-6.69, 2.05, 18.04], [-6.69, 5.49, 18.44], [-9.37, 2.98, 19.96], [-9.37, 6.42, 20.36], [-6.69, 0.22, 21.02], [-6.61, 4.47, 22.45], [-9.37, 2.38, 23.27], [-9.38, 7.54, 23.53], [-6.59, 1.5, 25.31], [-6.64, 6.57, 25.04], [-9.26, 4.61, 25.94], [-4.01, 0.33, 6.91], [-1.34, 2.08, 7.83], [-1.34, 5.47, 7.77], [-4.01, 3.07, 9.62], [-4.02, 6.48, 9.8], [-1.33, 0.19, 10.64], [-1.34, 4.45, 12.17], [-4.02, 2.18, 12.83], [-4.02, 7.21, 13.23], [-1.34, 1.26, 14.75], [-1.34, 6.29, 15.15], [-4.02, 4.02, 15.81], [-4.02, 8.25, 17.38], [-1.34, 2.05, 18.04], [-1.34, 5.49, 18.44], [-4.02, 2.98, 19.96], [-4.02, 6.42, 20.36], [-1.34, 0.22, 21.02], [-1.33, 4.4, 22.51], [-3.86, 2.16, 23.19], [-3.86, 7.29, 23.59], [-1.35, 1.87, 25.47], [-1.85, 6.6, 26.15], [-4.97, 5.6, 27.62], [-14.72, 0.33, 6.91], [-12.05, 2.08, 7.83], [-12.04, 5.47, 7.77], [-14.72, 3.07, 9.62], [-14.73, 6.48, 9.8], [-12.04, 0.19, 10.64], [-12.05, 4.45, 12.17], [-14.72, 2.18, 12.83], [-14.72, 7.21, 13.23], [-12.05, 1.26, 14.75], [-12.05, 6.29, 15.15], [-14.72, 4.02, 15.81], [-14.72, 8.25, 17.38], [-12.05, 2.05, 18.04], [-12.05, 5.49, 18.44], [-14.72, 2.98, 19.96], [-14.72, 6.42, 20.36], [-12.05, 0.22, 21.02], [-12.12, 4.51, 22.56], [-14.83, 2.15, 23.25], [-14.9, 7.27, 23.81], [-12.07, 1.53, 25.44], [-12.01, 6.59, 25.27], [-13.6, 5.41, 27.75], [-5.58, 3.27, 54.51], [-7.62, 2.17, 54.39], [-2.28, 0.95, 52.42], [-5.15, 8.11, 52.57], [-6.01, 1.86, 52.45], [-3.55, 2.82, 51.74], [-8.16, 1.14, 51.18], [-2.96, 6.6, 50.22], [-3.87, 0.64, 50.23], [-6.09, 2.12, 49.9], [-1.76, 1.54, 48.97], [-4.95, 6.97, 49.08], [-8.29, 6.83, 48.28], [-2.74, 7.79, 47.88], [-3.8, 1.68, 47.75], [-7.14, 8.07, 46.64], [-2.86, 5.45, 46.47], [-6.24, 4.52, 46.44], [-8.24, 3.35, 46.32], [-8.36, 5.93, 45.69], [-1.52, 8.35, 45.54], [-3.9, 7.37, 45.54], [-3.53, 2.46, 44.15], [-5.92, 1.47, 44.15], [-7.09, 3.89, 44.01], [-7.22, 6.46, 43.38], [-1.19, 5.3, 43.26], [-4.57, 4.38, 43.23], [-8.32, 1.75, 43.06], [-3.64, 8.04, 41.91], [-4.69, 2.01, 41.82], [-7.15, 3.01, 41.42], [-2.51, 2.93, 40.69], [-5.6, 8.28, 40.67], [-8.98, 8.2, 39.95], [-3.42, 0.73, 39.54], [-4.46, 3.16, 39.44], [-7.81, 0.98, 38.31], [-3.53, 6.83, 38.14], [-6.92, 5.89, 38.11], [-8.92, 4.73, 37.98], [-9.04, 7.31, 37.35], [-2.19, 1.26, 37.21], [-4.58, 0.28, 37.21], [-4.2, 3.84, 35.82], [-6.59, 2.84, 35.82], [-7.77, 5.27, 35.68], [-7.9, 7.84, 35.04], [-1.87, 6.68, 34.93], [-5.25, 5.76, 34.89], [-8.99, 3.13, 34.72], [-4.4, 0.94, 33.64], [-5.37, 3.36, 33.48], [-7.83, 4.36, 33.07], [-3.26, 4.2, 32.12], [-6.37, 1.11, 32.44], [-1.71, 1.17, 31.91], [-4.21, 1.9, 31.17], [-5.31, 4.31, 31.02], [-7.55, 2.83, 28.81], [-3.82, 7.82, 30.33], [-1.78, 0.52, 29.49], [-3.11, 2.43, 28.67], [-5.69, 1.19, 28.92], [-7.47, 7.96, 29.58], [-1.18, 6.61, 28.23], [-13.61, 3.27, 54.51], [-15.65, 2.17, 54.39], [-10.31, 0.95, 52.42], [-13.18, 8.11, 52.57], [-14.04, 1.86, 52.45], [-11.58, 2.82, 51.74], [-0.13, 1.14, 51.18], [-10.99, 6.6, 50.22], [-11.9, 0.64, 50.23], [-14.12, 2.12, 49.9], [-9.79, 1.54, 48.97], [-12.98, 6.97, 49.08], [-0.26, 6.83, 48.28], [-10.77, 7.79, 47.88], [-11.83, 1.68, 47.75], [-15.17, 8.07, 46.64], [-10.89, 5.45, 46.47], [-14.27, 4.52, 46.44], [-0.21, 3.35, 46.32], [-0.33, 5.93, 45.69], [-9.55, 8.35, 45.54], [-11.94, 7.37, 45.54], [-11.56, 2.46, 44.15], [-13.95, 1.47, 44.15], [-15.13, 3.89, 44.01], [-15.25, 6.46, 43.38], [-9.23, 5.3, 43.26], [-12.6, 4.38, 43.23], [-0.29, 1.75, 43.06], [-11.67, 8.04, 41.91], [-12.72, 2.01, 41.82], [-15.18, 3.01, 41.42], [-10.54, 2.93, 40.69], [-13.63, 8.28, 40.67], [-0.95, 8.2, 39.95], [-11.45, 0.73, 39.54], [-12.49, 3.16, 39.44], [-15.84, 0.98, 38.31], [-11.57, 6.83, 38.14], [-14.95, 5.89, 38.11], [-0.89, 4.73, 37.98], [-1.0, 7.31, 37.35], [-10.22, 1.26, 37.21], [-12.61, 0.28, 37.21], [-12.23, 3.84, 35.82], [-14.62, 2.84, 35.82], [-15.8, 5.27, 35.68], [-15.93, 7.84, 35.04], [-9.9, 6.68, 34.93], [-13.28, 5.76, 34.89], [-0.96, 3.13, 34.72], [-12.29, 1.06, 33.49], [-13.35, 3.43, 33.49], [-15.85, 4.43, 33.12], [-11.15, 4.39, 32.42], [-14.26, 1.3, 32.17], [-9.65, 1.13, 31.79], [-12.05, 2.29, 31.11], [-13.12, 4.72, 31.23], [-0.25, 2.39, 30.52], [-12.03, 0.19, 29.29], [-9.53, 1.27, 29.43], [-10.6, 3.45, 29.04], [-13.49, 1.97, 28.85], [-15.6, 8.4, 28.42], [-9.05, 7.77, 27.84]], "largest_force_eV_per_A": 0.06}, "notes_on_the_results": {"warnings": ["The slab of Nb₂Se₉ carries a field, by which its levels are put 0.41 eV lower at the interface than in its middle. The values are less sure for that.", "Alone, the slab of Nb₂Se₉ has states deep in its gap, as a face that isn't fully reconstructed does. Its bare levels, the dipole and the work may therefore be far from a real surface's, and so may the line-up where the crystals hardly bond.", "The joined cell has next to no gap in r²SCAN, so the offsets depend on how the states there are filled.", "The joined cell has rearranged, moving an atom of Cs in Cs₂S by 2.3 Å and an atom of Se in Nb₂Se₉ by 3.3 Å, and another search could end elsewhere.", "The crystals have begun to react or mix, and the values include that. These atoms have lost at least half of their shortest bonds to their own crystal, and are bonded to the other: 1 Cs of Cs₂S (from S to Se).", "Alone, the slab of Nb₂Se₉ has rearranged, moving an atom of Se by 3.4 Å. Its bare levels are that slab's, and the work is measured against it."]}, "run_times": ["structure search with the learned potential PET-MAD and D3 (204 atoms): 751 s on 16 vCPUs (AMD EPYC).", "r²SCAN+rVV10 potentials and edges of a bulk crystal in our DFT code, 2 runs (12 to 22 atoms): 11 to 24 s each on 16 vCPUs (AMD EPYC).", "HSE06 band edges of a bulk crystal in our DFT code (12 atoms): 7 s on 16 vCPUs (AMD EPYC).", "HSE06 band edges of a bulk crystal in our DFT code (22 atoms): 25 s on 60 vCPUs (AMD EPYC).", "r²SCAN+rVV10 relaxation of a slab in our DFT code, 3 runs (72 to 204 atoms): 77 to 3,416 s each on 16 vCPUs (AMD EPYC, Intel Xeon).", "r²SCAN+rVV10 single point of a slab in our DFT code (204 atoms): 353 s on 60 vCPUs (AMD EPYC).", "r²SCAN+rVV10 single point of a slab in our DFT code, 2 runs (72 to 132 atoms): 58 to 205 s each on 16 vCPUs (AMD EPYC, Intel Xeon)."]}